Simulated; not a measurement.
{"material": "F-43m AlSb(110) on I4mm BaSrTi₂O₆(100) [perovskite (110)]", "family": "junctions of semiconductors and insulators", "design": {"substrate": "BaSrTi2O6", "film": "AlSb", "fit": 1}, "method": "One abrupt interface between two stoichiometric slabs in vacuum, at 0 K, with the film strained to the substrate. Indices are on the axes of each space group's standard setting. Each crystal was relaxed beforehand in r²SCAN+rVV10 in VASP. The learned potential PET-MAD ranked its faces and endings, and with D3 chose the arrangement, and but for magnetic metals and some other magnets set the film's thinning and inner displacements and each slab's far face, which DFT holds as they are. r²SCAN+rVV10 in our DFT code (PAW, 480 eV, dipole correction) relaxed up to 6 Å on each side of the interface, and the same atoms of each slab alone, for up to three pairs of endings. The values are those of the pair with the highest work of separation less the cost of its two cuts, which is the potential's less what the bare slabs gain in DFT. Band edges are those of the unstrained bulk crystals in HSE06, plus any spin–orbit shift from r²SCAN in VASP, lined up by the atoms' potentials in each slab's middle, and followed to the interface along any field there.", "check_against_measurements": {"summary": "The valence offsets were compared with published measurements on 103 pairs, whatever face was measured, and the conduction offsets on 40, many of them derived from measured gaps. They were 0.91 and 0.93 eV off (root mean square). Half of the valence offsets were within 0.38 eV, but 19 missed by over 1 eV, and the worst by 3.9 eV. Sorted afterwards, those with a face that is said to be made neutral by a partly filled plane, or with a warning of a field, did no better than predicting no change, and those with a gap of over 6 eV were about 1.2 eV off. The work and the dipole are unchecked. About a fifth of the library was added after this comparison: most of its magnets, ordered alloys and semimetals, every crystal of over 24 atoms, and those with Pr, Nd or a noble gas.", "properties": {"valence offset": {"bar": "missed, with a mean error in a change of 0.92 eV, against a bar of 0.35 and 1.76 for predicting no change", "least_change_taken_as_resolved": "0.95 eV"}, "conduction offset": {"bar": "missed, with a mean error in a change of 0.70 eV, against a bar of 0.35 and 1.42 for predicting no change", "least_change_taken_as_resolved": "0.95 eV"}}}, "known_limit": "Our DFT code often warns that a k-mesh, which is shifted off Γ, lacks the crystal's symmetry. For 107 bulk crystals with that warning, the HSE06 gaps were within 0.1 eV of VASP's. Its effect on the slabs is untested.", "warnings": ["BaSrTi₂O₆ is a small ordered cell, which stands for a crystal whose mixed atoms are usually disordered. Its gap and band edges may differ from a random one's by a few tenths of an eV.", "Nothing tests how far the two crystals would react in time, or whether this interface could be grown. Other faces, endings or oxygen contents can give very different values."], "caution": "Some of these results are doubtful; see the notes after them.", "substrate": {"formula": "BaSrTi2O6", "space_group": "I4mm", "lattice_lengths_A": [5.577, 5.577, 7.928], "face": "(100)", "cells_in_the_ending": 1, "outer_planes_before_relaxing": "O₂, BaSrTi₂O₂ at 1.4 Å, O₄ at 2.8 Å (the cut goes through a plane of O₄, and leaves it partly filled, with O₂)", "on_the_relaxed_bare_face": "each element's outermost atom lies at a depth of 0.0 Å for O, 0.9 Å for Ba, 1.1 Å for Sr and 1.2 Å for Ti", "hse06_gap_eV": 3.31, "r2scan_rvv10_gap_without_spin_orbit_coupling_eV": 2.23, "spin_orbit_coupling_included": true, "bare_ionisation_energy_eV": 7.02, "bare_electron_affinity_eV": 3.72}, "film": {"formula": "AlSb", "space_group": "F-43m", "lattice_lengths_A": [6.165, 6.165, 6.165], "face": "(110)", "cells_in_the_ending": 1, "outer_planes_before_relaxing": "AlSb, AlSb at 2.2 Å", "on_the_relaxed_bare_face": "each element's outermost atom lies at a depth of 0.0 Å for Sb and 0.7 Å for Al", "note": "The lattice lengths are the unstrained crystal's, and the bare levels the strained film's.", "hse06_gap_eV": 1.55, "r2scan_rvv10_gap_without_spin_orbit_coupling_eV": 1.45, "spin_orbit_coupling_included": true, "bare_ionisation_energy_eV": 5.29, "bare_electron_affinity_eV": 3.74}, "fit": "3 cells of AlSb(110) on 2 of BaSrTi₂O₆(100), with [1-1-2] along [001], in 88.4 Å² and 206 atoms; the film is strained by +5.0% and +4.5% in the plane and −2.6% along its normal", "values": {"valence_offset_eV": 2.84, "conduction_offset_eV": 1.09, "work_of_separation_J_per_m2": 1.2, "shortest_distance_across_A": 1.76, "interface_dipole_eV": 1.1, "alignment": "staggered (type II), with the lower conduction edge in BaSrTi₂O₆ and the higher valence edge in AlSb"}, "standard_errors": {}, "definitions": {"valence_offset_eV": "The film's valence edge less the substrate's.", "conduction_offset_eV": "The film's conduction edge less the substrate's.", "work_of_separation_J_per_m2": "The energy to part the interface into two relaxed slabs, with the film still strained.", "shortest_distance_across_A": "The shortest distance between an atom of the substrate and one of the film.", "interface_dipole_eV": "How far joining raises the film's levels against the substrate's, from where a common vacuum level puts them."}, "search": ["the learned potential PET-MAD, with D3's dispersion, relaxed 32 placings, and has a work of separation of 1.25 J/m² for this one", "BaSrTi₂O₆ ends, before relaxing and in one cell of its face, in O₂, BaSrTi₂O₂ at 1.4 Å, O₄ at 2.8 Å (the cut goes through a plane of O₄, and leaves it partly filled, with O₂)", "AlSb ends, before relaxing and in one cell of its face, in AlSb, AlSb at 2.2 Å", "BaSrTi₂O₆'s indices are on its ordered cell's axes, and its (100) is the (110) face of its parent perovskite"], "other_endings": [], "bonding": "shortest distance across 1.76 Å (Al–O, the film's atom first); contacts within 1.17 times their covalent radii and 0.7 Å of both atoms' shortest: Al–O 3.4 per nm² at 1.76–1.77 Å, Sb–Ti 2.3 per nm² at 2.99–3.21 Å, Sb–Ba 2.3 per nm² at 3.40–3.66 Å, Sb–Sr 1.1 per nm² at 3.54 Å", "structure": {"cell_A": [[0.0, 7.928, 0.0], [-11.154, 0.0, 0.0], [0.0, 0.0, 56.0]], "symbols": "O O Ba Sr Ti Ti O O O O O O Ba Sr Ti Ti O O O O O O Ba Sr Ti Ti O O O O O O Ba Sr Ti Ti O O O O O O Ba Sr Ti Ti O O O O O O Ba Sr Ti Ti O O O O O O Ba Sr Ti Ti O O O O O O Ba Sr Ti Ti O O O O O O Ba Sr Ti Ti O O O O O O Ba Sr Ti Ti O O O O O O Ba Sr Ti Ti O O O O O O Ba Sr Ti Ti O O O O O O Ba Sr Ti Ti O O O O O O Ba Sr Ti Ti O O O O Al Sb Al Sb Al Sb Al Sb Al Sb Al Sb Al Sb Al Sb Al Sb Al Sb Al Sb Al Sb Al Sb Al Sb Al Sb Al Sb Al Sb Al Sb Al Sb Al Sb Al Sb Al Sb Al Sb Al Sb Al Sb Al Sb Al Sb Al Sb Al Sb Al Sb Al Sb Al Sb Al Sb", "substrate_atoms": 140, "positions_from_the_learned_potential_A": [[-4.37, 2.05, 7.01], [-1.24, 5.78, 7.01], [-5.58, 7.88, 7.93], [-5.61, 3.92, 8.18], [-2.54, 5.9, 8.18], [-3.07, 1.96, 8.17], [-2.81, 7.87, 8.06], [-2.77, 3.89, 8.17], [-1.52, 5.95, 9.67], [-4.36, 5.86, 9.36], [-4.08, 1.87, 9.66], [-1.24, 1.91, 9.39], [-2.8, 3.93, 10.94], [-2.78, 7.92, 10.93], [-5.64, 1.98, 10.9], [-5.52, 5.98, 10.89], [-5.59, 3.87, 10.89], [-5.56, 7.84, 10.9], [-4.18, 1.91, 12.3], [-1.4, 1.91, 12.3], [-1.39, 5.87, 12.31], [-4.19, 5.87, 12.31], [-5.58, 7.89, 13.7], [-5.58, 3.95, 13.7], [-2.79, 5.95, 13.7], [-2.79, 1.98, 13.7], [-2.79, 7.84, 13.7], [-2.79, 3.88, 13.7], [-1.39, 5.87, 15.09], [-4.19, 5.87, 15.09], [-4.18, 1.91, 15.09], [-1.4, 1.91, 15.09], [-2.79, 3.93, 16.48], [-2.79, 7.92, 16.48], [-5.58, 1.98, 16.48], [-5.58, 5.95, 16.48], [-5.58, 3.88, 16.48], [-5.58, 7.84, 16.48], [-4.18, 1.91, 17.88], [-1.4, 1.91, 17.88], [-1.39, 5.87, 17.88], [-4.19, 5.87, 17.88], [-5.58, 7.89, 19.27], [-5.58, 3.95, 19.27], [-2.79, 5.95, 19.27], [-2.79, 1.98, 19.27], [-2.79, 7.84, 19.27], [-2.79, 3.88, 19.27], [-1.42, 5.88, 20.72], [-4.21, 5.88, 20.72], [-4.14, 1.89, 20.74], [-1.36, 1.93, 20.62], [-2.79, 3.93, 22.05], [-2.78, 0.02, 22.1], [-5.49, 1.95, 22.08], [-5.62, 5.95, 22.07], [-5.59, 3.89, 22.09], [-5.59, 7.83, 22.15], [-4.34, 1.98, 23.56], [-1.45, 2.0, 23.28], [-1.28, 5.89, 23.6], [-4.21, 5.91, 23.57], [-5.55, 7.84, 25.12], [-5.54, 3.85, 24.76], [-2.83, 5.86, 24.75], [-2.53, 1.94, 24.94], [-2.7, 0.09, 24.67], [-2.78, 4.0, 24.84], [-3.41, 6.29, 26.44], [-1.08, 2.06, 25.89], [-9.95, 2.05, 7.01], [-6.82, 5.78, 7.01], [-0.0, 7.88, 7.93], [-0.03, 3.92, 8.18], [-8.11, 5.9, 8.18], [-8.64, 1.96, 8.17], [-8.38, 7.87, 8.06], [-8.35, 3.89, 8.17], [-7.09, 5.95, 9.67], [-9.94, 5.86, 9.36], [-9.66, 1.87, 9.66], [-6.81, 1.91, 9.39], [-8.38, 3.93, 10.94], [-8.36, 7.92, 10.93], [-0.06, 1.98, 10.9], [-11.1, 5.98, 10.89], [-0.01, 3.87, 10.89], [-11.14, 7.84, 10.9], [-9.76, 1.91, 12.3], [-6.97, 1.91, 12.3], [-6.97, 5.87, 12.31], [-9.76, 5.87, 12.31], [0.0, 7.89, 13.7], [0.0, 3.95, 13.7], [-8.37, 5.95, 13.7], [-8.37, 1.98, 13.7], [-8.37, 7.84, 13.7], [-8.37, 3.88, 13.7], [-6.97, 5.87, 15.09], [-9.76, 5.87, 15.09], [-9.76, 1.91, 15.09], [-6.97, 1.91, 15.09], [-8.37, 3.93, 16.48], [-8.37, 7.92, 16.48], [0.0, 1.98, 16.48], [0.0, 5.95, 16.48], [0.0, 3.88, 16.48], [0.0, 7.84, 16.48], [-9.76, 1.91, 17.88], [-6.97, 1.91, 17.88], [-6.97, 5.87, 17.88], [-9.76, 5.87, 17.88], [0.0, 7.89, 19.27], [0.0, 3.95, 19.27], [-8.37, 5.95, 19.27], [-8.37, 1.98, 19.27], [-8.37, 7.84, 19.27], [-8.37, 3.88, 19.27], [-7.0, 5.91, 20.75], [-9.79, 5.89, 20.65], [-9.72, 1.89, 20.72], [-6.95, 1.91, 20.66], [-8.36, 3.9, 22.01], [-8.38, 7.92, 22.01], [-0.03, 1.96, 22.05], [-0.0, 5.95, 22.02], [-11.12, 3.9, 22.05], [-0.02, 7.84, 22.08], [-9.85, 1.84, 23.59], [-7.03, 1.83, 23.41], [-6.89, 5.8, 23.67], [-9.67, 5.89, 23.35], [-11.13, 7.85, 24.96], [-11.13, 3.87, 24.67], [-8.49, 5.89, 24.77], [-8.24, 1.95, 24.71], [-8.38, 7.74, 24.91], [-8.42, 3.78, 24.78], [-10.06, 5.59, 25.98], [-7.09, 1.89, 26.18], [-6.32, 2.68, 48.25], [-7.47, 5.01, 48.99], [-6.59, 6.25, 46.78], [-3.84, 6.19, 46.72], [-6.57, 2.32, 44.61], [-7.52, 4.92, 44.61], [-6.57, 6.28, 42.48], [-3.81, 6.23, 42.48], [-6.57, 2.31, 40.36], [-7.53, 4.91, 40.36], [-6.57, 6.28, 38.23], [-3.81, 6.23, 38.24], [-6.57, 2.31, 36.11], [-7.53, 4.91, 36.11], [-6.57, 6.28, 33.99], [-3.81, 6.23, 33.99], [-6.55, 2.35, 31.88], [-7.58, 4.92, 31.88], [-6.55, 6.33, 29.83], [-3.86, 6.06, 29.94], [-6.61, 2.44, 27.78], [-7.2, 5.15, 27.57], [-10.04, 5.33, 48.25], [-0.03, 7.65, 48.99], [-10.31, 0.97, 46.78], [-7.56, 0.91, 46.72], [-10.29, 4.96, 44.61], [-0.09, 7.56, 44.61], [-10.29, 0.99, 42.48], [-7.53, 0.95, 42.48], [-10.29, 4.95, 40.36], [-0.1, 7.55, 40.36], [-10.29, 0.99, 38.23], [-7.53, 0.95, 38.24], [-10.29, 4.95, 36.11], [-0.1, 7.55, 36.11], [-10.29, 0.99, 33.99], [-7.53, 0.95, 33.99], [-10.34, 4.93, 31.8], [-0.11, 7.53, 31.9], [-10.26, 1.21, 29.91], [-7.57, 0.98, 29.82], [-9.88, 5.45, 27.72], [-0.34, 7.48, 28.36], [-2.6, 0.04, 48.25], [-3.75, 2.37, 48.99], [-2.87, 3.61, 46.78], [-0.12, 3.55, 46.72], [-2.85, 7.6, 44.61], [-3.8, 2.28, 44.61], [-2.86, 3.63, 42.48], [-0.1, 3.59, 42.48], [-2.86, 7.6, 40.36], [-3.81, 2.27, 40.36], [-2.86, 3.63, 38.23], [-0.1, 3.59, 38.24], [-2.86, 7.6, 36.11], [-3.81, 2.27, 36.11], [-2.86, 3.63, 33.99], [-0.1, 3.59, 33.99], [-2.85, 7.58, 31.89], [-3.77, 2.24, 31.84], [-2.85, 3.5, 29.61], [-0.06, 3.71, 29.53], [-3.0, 7.33, 27.81], [-3.91, 2.05, 27.57]], "relaxed_positions_A": [[-4.37, 2.05, 7.01], [-1.24, 5.78, 7.01], [-5.58, 7.88, 7.93], [-5.61, 3.92, 8.18], [-2.54, 5.9, 8.18], [-3.07, 1.96, 8.17], [-2.81, 7.87, 8.06], [-2.77, 3.89, 8.17], [-1.52, 5.95, 9.67], [-4.36, 5.86, 9.36], [-4.08, 1.87, 9.66], [-1.24, 1.91, 9.39], [-2.8, 3.93, 10.94], [-2.78, 7.92, 10.93], [-5.64, 1.98, 10.9], [-5.52, 5.98, 10.89], [-5.59, 3.87, 10.89], [-5.56, 7.84, 10.9], [-4.18, 1.91, 12.3], [-1.4, 1.91, 12.3], [-1.39, 5.87, 12.31], [-4.19, 5.87, 12.31], [-5.58, 7.89, 13.7], [-5.58, 3.95, 13.7], [-2.79, 5.95, 13.7], [-2.79, 1.98, 13.7], [-2.79, 7.84, 13.7], [-2.79, 3.88, 13.7], [-1.39, 5.87, 15.09], [-4.19, 5.87, 15.09], [-4.18, 1.91, 15.09], [-1.4, 1.91, 15.09], [-2.79, 3.93, 16.48], [-2.79, 7.92, 16.48], [-5.58, 1.98, 16.48], [-5.58, 5.95, 16.48], [-5.58, 3.88, 16.48], [-5.58, 7.84, 16.48], [-4.18, 1.91, 17.88], [-1.4, 1.91, 17.88], [-1.39, 5.87, 17.88], [-4.19, 5.87, 17.88], [-5.58, 7.89, 19.27], [-5.58, 3.95, 19.27], [-2.79, 5.95, 19.27], [-2.79, 1.98, 19.27], [-2.79, 7.84, 19.27], [-2.79, 3.88, 19.27], [-1.42, 5.88, 20.71], [-4.22, 5.88, 20.72], [-4.14, 1.89, 20.73], [-1.37, 1.93, 20.61], [-2.79, 3.93, 22.06], [-2.78, 0.02, 22.11], [-5.5, 1.95, 22.08], [-5.62, 5.95, 22.07], [-5.59, 3.89, 22.09], [-5.59, 7.83, 22.13], [-4.34, 1.97, 23.56], [-1.46, 1.99, 23.27], [-1.28, 5.88, 23.6], [-4.2, 5.91, 23.57], [-5.55, 7.85, 25.1], [-5.53, 3.86, 24.78], [-2.83, 5.87, 24.76], [-2.53, 1.94, 24.96], [-2.68, 0.07, 24.7], [-2.78, 4.01, 24.85], [-3.51, 6.28, 26.43], [-1.08, 2.07, 25.88], [-9.95, 2.05, 7.01], [-6.82, 5.78, 7.01], [-0.0, 7.88, 7.93], [-0.03, 3.92, 8.18], [-8.11, 5.9, 8.18], [-8.64, 1.96, 8.17], [-8.38, 7.87, 8.06], [-8.35, 3.89, 8.17], [-7.09, 5.95, 9.67], [-9.94, 5.86, 9.36], [-9.66, 1.87, 9.66], [-6.81, 1.91, 9.39], [-8.38, 3.93, 10.94], [-8.36, 7.92, 10.93], [-0.06, 1.98, 10.9], [-11.1, 5.98, 10.89], [-0.01, 3.87, 10.89], [-11.14, 7.84, 10.9], [-9.76, 1.91, 12.3], [-6.97, 1.91, 12.3], [-6.97, 5.87, 12.31], [-9.76, 5.87, 12.31], [0.0, 7.89, 13.7], [0.0, 3.95, 13.7], [-8.37, 5.95, 13.7], [-8.37, 1.98, 13.7], [-8.37, 7.84, 13.7], [-8.37, 3.88, 13.7], [-6.97, 5.87, 15.09], [-9.76, 5.87, 15.09], [-9.76, 1.91, 15.09], [-6.97, 1.91, 15.09], [-8.37, 3.93, 16.48], [-8.37, 7.92, 16.48], [0.0, 1.98, 16.48], [0.0, 5.95, 16.48], [0.0, 3.88, 16.48], [0.0, 7.84, 16.48], [-9.76, 1.91, 17.88], [-6.97, 1.91, 17.88], [-6.97, 5.87, 17.88], [-9.76, 5.87, 17.88], [0.0, 7.89, 19.27], [0.0, 3.95, 19.27], [-8.37, 5.95, 19.27], [-8.37, 1.98, 19.27], [-8.37, 7.84, 19.27], [-8.37, 3.88, 19.27], [-7.01, 5.9, 20.75], [-9.79, 5.88, 20.64], [-9.73, 1.89, 20.7], [-6.96, 1.91, 20.65], [-8.36, 3.9, 22.02], [-8.38, 7.91, 22.01], [-0.03, 1.95, 22.05], [-0.0, 5.94, 22.01], [-11.12, 3.9, 22.04], [-0.03, 7.85, 22.06], [-9.85, 1.85, 23.57], [-7.04, 1.84, 23.4], [-6.89, 5.79, 23.66], [-9.67, 5.9, 23.35], [-11.12, 7.85, 24.92], [-11.14, 3.87, 24.67], [-8.49, 5.89, 24.78], [-8.24, 1.95, 24.71], [-8.38, 7.76, 24.89], [-8.43, 3.78, 24.76], [-10.03, 5.57, 25.97], [-7.06, 1.91, 26.16], [-6.3, 2.7, 48.28], [-7.44, 5.02, 49.02], [-6.56, 6.27, 46.81], [-3.81, 6.21, 46.75], [-6.54, 2.33, 44.64], [-7.5, 4.94, 44.64], [-6.55, 6.29, 42.51], [-3.79, 6.25, 42.51], [-6.55, 2.33, 40.39], [-7.51, 4.93, 40.39], [-6.55, 6.29, 38.26], [-3.79, 6.25, 38.26], [-6.55, 2.33, 36.14], [-7.51, 4.93, 36.14], [-6.55, 6.29, 34.02], [-3.79, 6.25, 34.02], [-6.54, 2.34, 31.89], [-7.56, 4.93, 31.9], [-6.52, 6.34, 29.87], [-3.83, 6.07, 29.96], [-6.6, 2.44, 27.79], [-7.22, 5.13, 27.63], [-10.01, 5.34, 48.28], [-0.01, 7.67, 49.02], [-10.28, 0.98, 46.81], [-7.53, 0.92, 46.75], [-10.26, 4.98, 44.64], [-0.06, 7.58, 44.64], [-10.27, 1.01, 42.51], [-7.51, 0.96, 42.51], [-10.27, 4.97, 40.39], [-0.07, 7.57, 40.39], [-10.27, 1.01, 38.26], [-7.51, 0.96, 38.26], [-10.27, 4.97, 36.14], [-0.07, 7.57, 36.14], [-10.27, 1.01, 34.02], [-7.51, 0.96, 34.02], [-10.32, 4.95, 31.82], [-0.07, 7.57, 31.94], [-10.3, 1.16, 29.92], [-7.57, 0.97, 29.81], [-9.91, 5.43, 27.73], [-0.36, 7.47, 28.28], [-2.58, 0.06, 48.28], [-3.72, 2.38, 49.02], [-2.85, 3.63, 46.81], [-0.1, 3.56, 46.75], [-2.83, 7.62, 44.64], [-3.78, 2.3, 44.64], [-2.83, 3.65, 42.51], [-0.07, 3.6, 42.51], [-2.83, 7.61, 40.39], [-3.79, 2.28, 40.39], [-2.83, 3.65, 38.26], [-0.07, 3.6, 38.26], [-2.83, 7.61, 36.14], [-3.79, 2.28, 36.14], [-2.83, 3.65, 34.02], [-0.07, 3.6, 34.02], [-2.81, 7.59, 31.92], [-3.76, 2.26, 31.86], [-2.82, 3.51, 29.64], [-0.04, 3.7, 29.54], [-3.02, 7.31, 27.79], [-3.91, 2.03, 27.61]], "largest_force_eV_per_A": 0.069}, "notes_on_the_results": {"warnings": ["The slab of BaSrTi₂O₆ carries a field, by which its levels are put 0.16 eV lower at the interface than in its middle. The values are less sure for that.", "BaSrTi₂O₆'s bare levels, and so the dipole, are those of its partly filled plane, and may be far from a real surface's. So may the line-up, where the crystals hardly bond."]}, "run_times": ["structure search with the learned potential PET-MAD and D3 (206 atoms): 643 s on 16 vCPUs (AMD EPYC).", "r²SCAN+rVV10 potentials and edges of a bulk crystal in our DFT code, 2 runs (2 to 10 atoms): 8 to 10 s each on 16 vCPUs (AMD EPYC).", "HSE06 band edges of a bulk crystal in our DFT code, 2 runs (2 to 10 atoms): 11 to 15 s each on 16 vCPUs (AMD EPYC).", "r²SCAN+rVV10 relaxation of a slab in our DFT code, 3 runs (66 to 206 atoms): 74 to 573 s each on 16 vCPUs (AMD EPYC, Intel Xeon).", "r²SCAN+rVV10 single point of a slab in our DFT code, 3 runs (66 to 206 atoms): 66 to 648 s each on 16 vCPUs (Intel Xeon)."]}